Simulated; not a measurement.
{"property": "nucleation of a metal on a surface: a small cluster, flat against heaped", "metal": "Sb", "atoms": 4, "substrate": "bare GaN(10-10)", "series": ["Sb clusters on bare GaN(10-10), by the number of atoms", "Clusters of 4 atoms on bare GaN(10-10), by the metal", "Clusters of 4 Sb atoms, by the substrate"], "slab": "The slab was cut from the bulk crystal, with 4 bilayers and a bare, relaxed back. The lowest 2 are held. Its cell has 96 atoms.", "method": "Plane-wave PAW DFT, with a dipole correction, a 2×2 k-mesh and 0.03 eV of Gaussian smearing, from which the energies are extrapolated to none. r²SCAN+rVV10 (cutoff 510 eV) chose the structures. PBEsol (510 eV) and rev-vdW-DF2 (510 eV) relaxed those again wherever they give a value, with no wider search. All are on r²SCAN+rVV10's lattice. HSE06+D3(BJ) (510 eV) gives single points on r²SCAN+rVV10's structures. In the DFT code each final energy had a search for lower electronic states with collinear spins, which doesn't try every magnetic order. There is no spin–orbit, zero-point or thermal term, and no vibrations were calculated. The free atom is in each method's lowest state, which needn't be the real atom's.", "search": "The learned potentials PET-MAD-S v1.6.0 and PET-OMat-S v1.0.0 (with D3) and a third one relaxed 450 random, grown and altered starts, and any that split or came within 4.3 Å of its periodic image was dropped. r²SCAN+rVV10 at 450 eV on a 1×1 k-mesh shifted off Γ began to relax 21 of their low structures, and went on with 2, of which 2 had the full settings. A potential also chose some of the relaxations' steps, but every structure here ends on DFT's own forces (at most 0.06 eV/Å, or 0.08 in the other relaxed methods).", "definitions": "A cluster is heaped if an atom sits on top of others, or stands over 1.2 Å above one and clearly further from the slab, so an upright one counts. Any other is called flat, and can be tilted, puckered or even three-dimensional. Either may be a saddle. One under which a bond of the slab has parted counts apart, as reacted. Reactions, alloying and defects weren't searched for. But for their difference, the energies are of the lower of flat and heaped, and a positive binding is a gain.", "known_errors": "This method missed our own marks against measurements. In r²SCAN+rVV10, dimers' binding on metals had a median error of 47% (0.09 eV; always guessing the measured median gives 34%), too strong in 6 of 14, with the right sign in 10 of 11 changes over 0.1 eV. Lone atoms' binding, nearly all on metals, had a median error of 26% (0.53 eV; always guessing the measured median gives 15%), too strong in 21 of 26, with the right sign in 48 of 62 changes over 0.1 eV. Whether the flat cluster of six is the lower gave the observed wetting in 50 of 59 pairs, and wrongly said 'wets' in 9 and 'does not wet' in 0, while guessing that metals alone are wetted gets 50. No nitride, silica or passivated face was among these. A search of twice the effort from another seed, on 25 random pairs of this sort, ended over 0.1 eV lower for 8 of 129 structures and as much higher for 1 (by at most 1.2 eV, or 11% of that one's binding against free atoms). It found 6 forms that the first hadn't, and missed 3. With a denser mesh (and a metal one layer thicker) or a wider sheet, the binding per atom of 12 clusters of four against free atoms moved by at most 0.09 eV (2%). Heaped less flat moved by at most 0.11 eV (10% of its mean size), but for one case whose new search missed the lowest heap, by 2.0 eV.", "energies_eV": {"heaped less flat, for the whole cluster (positive if flat is lower)": {"r²SCAN+rVV10": 0.9, "PBEsol": 0.79, "rev-vdW-DF2": 0.98, "HSE06+D3(BJ)": 1.1}, "binding per atom, against lone adatoms": {"r²SCAN+rVV10": 0.94, "PBEsol": 1.08, "rev-vdW-DF2": 0.99, "HSE06+D3(BJ)": 1.03}, "binding of the last atom, against a lone adatom": {"r²SCAN+rVV10": 1.81, "PBEsol": 1.96, "rev-vdW-DF2": 1.92}, "binding per atom, against free atoms": {"r²SCAN+rVV10": 3.31, "PBEsol": 3.51, "rev-vdW-DF2": 3.43, "HSE06+D3(BJ)": 3.53}, "binding against two clusters, of 2 and 2 atoms": {"r²SCAN+rVV10": 0.85, "PBEsol": 0.87, "rev-vdW-DF2": 0.83, "HSE06+D3(BJ)": 0.94}}, "agreement_on_the_sign": {"heaped less flat, for the whole cluster (positive if flat is lower)": "all 4 methods agree", "binding per atom, against lone adatoms": "all 4 methods agree"}, "structures_in_r²SCAN+rVV10": {"surface_cell_ang": [[10.85, 0.0], [-4.94, 9.09]], "flat": {"shape": "a line", "raised_atoms": 0, "distances_between_neighbours_ang": [2.93, 2.93, 3.54], "each_atom's_nearest_in_the_slab_ang": ["N 2.16", "N 2.19", "N 2.19", "N 2.16"], "heights_over_the_clean_slab's_highest_atom_but_H_ang": [1.9, 1.91, 1.91, 1.9], "largest_move_of_a_slab_atom_but_H_ang": 0.44, "bader_charge_e": 1.18, "atoms'_Hirshfeld_moments_muB": [0.0, 0.0, 0.0, 0.0], "moment_of_the_cell_muB": 0.0, "highest_filled_and_lowest_empty_level_on_the_mesh_from_the_vacuum_eV": [-4.99, -3.77], "binding_within_the_cluster_lifted_off_and_frozen_eV": 4.23, "binding_of_that_frozen_cluster_to_the_slab_eV": 8.99, "distance_to_its_periodic_image_ang": 5.2, "atoms_from_its_middle_ang": ["Sb 4.14 2.23 -0.01", "Sb 1.55 0.86 0.01", "Sb -1.56 -0.83 0.00", "Sb -4.13 -2.25 -0.01"], "nearest_slab_atoms_ang": ["N 4.73 1.25 -1.85", "N -3.63 -3.28 -1.84", "N -0.89 -1.74 -1.87", "N 1.95 -0.20 -1.87", "Ga -5.15 -0.48 -1.77", "Ga 3.20 4.06 -1.77", "Ga -2.41 1.06 -1.80", "Ga 0.42 2.60 -1.80", "Ga 3.06 1.13 -2.84", "Ga -2.62 -1.95 -2.84", "Ga 5.91 2.57 -2.74", "Ga -5.38 -3.56 -2.74", "Ga 0.21 -0.38 -2.80"]}, "heaped": {"shape": "three-dimensional", "raised_atoms": 1, "distances_between_neighbours_ang": [2.78, 2.85, 2.85, 2.96], "each_atom's_nearest_in_the_slab_ang": ["N 2.10", "N 2.10", "N 3.95", "Ga 2.71, Ga 2.71"], "heights_over_the_clean_slab's_highest_atom_but_H_ang": [1.85, 1.85, 3.68, 2.24], "largest_move_of_a_slab_atom_but_H_ang": 0.45, "bader_charge_e": 0.73, "atoms'_Hirshfeld_moments_muB": [0.0, 0.0, 0.0, 0.0], "moment_of_the_cell_muB": 0.0, "highest_filled_and_lowest_empty_level_on_the_mesh_from_the_vacuum_eV": [-5.14, -3.39], "binding_within_the_cluster_lifted_off_and_frozen_eV": 6.46, "binding_of_that_frozen_cluster_to_the_slab_eV": 5.86, "distance_to_its_periodic_image_ang": 6.5, "atoms_from_its_middle_ang": ["Sb -1.97 0.52 -0.55", "Sb 0.63 1.93 -0.55", "Sb 0.10 -0.18 1.27", "Sb 1.24 -2.27 -0.16"], "nearest_slab_atoms_ang": ["N 1.24 0.98 -2.33", "N -1.50 -0.51 -2.33", "Ga -0.47 -2.23 -2.27", "Ga 2.14 -0.81 -2.27", "Ga -0.33 3.91 -2.56", "Ga -3.09 2.41 -2.56", "Ga -0.41 0.76 -3.36", "N 1.11 -2.04 -3.40", "Ga -3.23 -0.77 -3.26", "Ga 2.41 2.30 -3.26"]}}, "states_in_HSE06+D3(BJ)": {"flat": {"moment_of_the_cell_muB": 0.0, "highest_filled_and_lowest_empty_level_on_the_mesh_from_the_vacuum_eV": [-5.21, -3.38]}, "heaped": {"moment_of_the_cell_muB": 0.0, "highest_filled_and_lowest_empty_level_on_the_mesh_from_the_vacuum_eV": [-5.41, -3.15]}, "clean slab": {"band_edges_from_the_vacuum_on_a_2x2_mesh_through_Gamma_eV": [-6.27, -3.46]}, "D3's_part_of_heaped_less_flat_which_can_jump_with_coordination_eV": 0.25}, "lone_adatom": {"binding_against_the_free_atom_eV": {"r²SCAN+rVV10": 2.36, "PBEsol": 2.42, "rev-vdW-DF2": 2.44, "HSE06+D3(BJ)": 2.51}, "in_r²SCAN+rVV10": {"each_atom's_nearest_in_the_slab_ang": ["N 2.17"], "heights_over_the_clean_slab's_highest_atom_but_H_ang": [1.9], "largest_move_of_a_slab_atom_but_H_ang": 0.42, "bader_charge_e": 0.32, "atoms'_Hirshfeld_moments_muB": [0.8], "moment_of_the_cell_muB": 1.0, "highest_filled_and_lowest_empty_level_on_the_mesh_from_the_vacuum_eV": [-5.21, -3.83]}}, "free_atom's_unpaired_electrons": {"r²SCAN+rVV10": 3.0, "PBEsol": 3.0, "rev-vdW-DF2": 3.0, "HSE06+D3(BJ)": 3.0}, "clean_slab_in_r²SCAN+rVV10": {"band_edges_from_the_vacuum_on_a_2x2_mesh_through_Gamma_eV": [-5.87, -3.91]}, "other_runs": "Those of the lone adatom, the clean slab and the other references are in this pair's record of two atoms, and each smaller cluster's in its own.", "run_times": ["relaxations with a learned potential, and not DFT, 5 runs (100 atoms): 1 to 6 s each on one shared H100.", "search for a cluster's structures on the learned potential PET-MAD-S v1.6.0 (100 atoms): 425 s on 8 vCPUs (AMD EPYC).", "search for a cluster's structures on the learned potential PET-OMat-S v1.0.0 (100 atoms): 348 s on 8 vCPUs (AMD EPYC).", "r²SCAN+rVV10 points of a first look at a cluster, in the DFT code, 9 runs (100 atoms): 108 to 199 s each on 8 vCPUs (AMD EPYC, AMD EPYC 9755, Intel Xeon).", "r²SCAN+rVV10 points of a first look at a cluster (first steps chosen on PET-MAD-S v1.6.0, corrected to them), in the DFT code, 6 runs (100 atoms): 124 to 217 s each on 8 vCPUs (AMD EPYC, AMD EPYC 9755).", "r²SCAN+rVV10 points of a first look at a cluster (first steps chosen on PET-OMat-S v1.0.0, corrected to them), in the DFT code, 6 runs (100 atoms): 146 to 254 s each on 8 vCPUs (AMD EPYC 9755, Intel Xeon).", "r²SCAN+rVV10 points that relax a cluster, in the DFT code (100 atoms): 34 s on 8 vCPUs (AMD EPYC 9755).", "r²SCAN+rVV10 points that relax a cluster (first steps chosen on PET-MAD-S v1.6.0, corrected to them), in the DFT code (100 atoms): 72 s on 8 vCPUs (Intel Xeon).", "r²SCAN+rVV10 points that relax a cluster, with the search for lower states, in the DFT code (100 atoms): 272 s on 16 vCPUs (AMD EPYC 9755).", "r²SCAN+rVV10 points that relax a cluster, with the search for lower states (first steps chosen on PET-MAD-S v1.6.0, corrected to them), in the DFT code (100 atoms): 173 s on 16 vCPUs (Intel Xeon 6975P-C).", "PBEsol points that relax a cluster, with the search for lower states, in the DFT code (100 atoms): 231 s on 16 vCPUs (AMD EPYC 9755).", "rev-vdW-DF2 points that relax a cluster, with the search for lower states, in the DFT code (100 atoms): 580 s on 16 vCPUs (Intel Xeon).", "HSE06+D3(BJ) single point of a cluster on its slab, with the search for lower states, in the DFT code, 2 runs (100 atoms): 818 to 920 s each on 32 vCPUs (AMD EPYC).", "r²SCAN+rVV10 single points of a cluster lifted off its slab, with the search for lower states, in the DFT code, 2 runs (4 atoms): 225 to 248 s each on 8 vCPUs (Intel Xeon).", "PBEsol points that relax a cluster, with the search for lower states (first steps chosen on PET-MAD-S v1.6.0, corrected to them), in the DFT code (100 atoms): 113 s on 16 vCPUs (Intel Xeon).", "rev-vdW-DF2 points that relax a cluster, with the search for lower states (first steps chosen on PET-MAD-S v1.6.0, corrected to them), in the DFT code (100 atoms): 166 s on 16 vCPUs (Intel Xeon)."]}